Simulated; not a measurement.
{"formula": "La4C5", "space_group": "Pbam", "property": "orbital make-up of the electronic states", "method": {"name": "r²SCAN, with Löwdin's projections of the states", "program": "our DFT code", "known_error": "In our tests on 61 crystals, our DFT code and VASP agreed within 0.05 eV on a centre and 1 point on a share nine times in ten, but another choice of orbitals often changes a share by 10 to 60% of itself, and typically moves a centre by 0.1 eV, or by 0.3 for an early metal's d and 0.7 for a metal's p."}, "notes": ["Our DFT code projects the states on free atoms' orbitals, made orthogonal by Löwdin's method, and our own script averages over energy, so counts and shares are approximate.", "A shell's centre is the mean energy of the middle 80% of its filled states, over all its element's atoms, and its marks are the means around their 10% and 90% points. Its count includes its share of the bonds, so a formally empty shell has one too.", "Energies are from the Fermi level, and states are counted down to −12 eV, or −17 for La 5d and C 2p. A shell may have gaps between its marks, so its centre is a mean and needn't be a level. Weight in a distant band can pull a mark far out, and the centre too.", "Densities of states are of both spins, and are converged to about 5%, except beside narrow peaks and in dips. Those at the Fermi level are averaged over about 0.1 eV, so beside a steep edge they take in its tail.", "The rest of the states lies in shells that aren't named, such as most elements' outer s, or in no orbital, as between the atoms. Most metals' empty p shells aren't projected on, so their neighbours' counts and shares take in part of that weight.", "The d shell of La is wide enough to take in part of the neighbours' states, so its weight in the filled states and at the Fermi level can be too high.", "The f shell of La is empty in the free atom, so its count is mixed in from other states, and its weight in the filled states and at the Fermi level depends much on the projection."], "structure": {"cell": {"a": 7.048, "b": 12.71, "c": 3.987}, "sites": [["La", "4g", 0.1119, 0.1979, 0], ["La", "4h", 0.2495, 0.9598, 0.5], ["C", "2a", 0, 0, 0], ["C", "4h", 0.0954, 0.6653, 0.5], ["C", "4h", 0.1371, 0.7656, 0.5]], "relaxed_in": "r²SCAN", "starting_structure": "a guess, made by putting other elements into another crystal's structure, and relaxing or resizing it with learned potentials"}, "values": {"filled_shells": {"La 5d": {"electrons_per_atom": 1.9, "centre_eV": -2.45, "lower_mark_eV": -8.3, "upper_mark_eV": -0.3}, "La 4f": {"electrons_per_atom": 0.2, "centre_eV": -2.16, "lower_mark_eV": -6.1, "upper_mark_eV": -0.2}, "C 2p": {"electrons_per_atom": 3.0, "centre_eV": -3.72, "lower_mark_eV": -9.0, "upper_mark_eV": -1.1}}, "states_at_the_fermi_level_per_eV_per_atom": 0.46, "mean_states_per_eV_per_atom_in_ranges_from_the_fermi_level": {"−1.5 to 0 eV": 0.54, "−0.3 to 0 eV": 0.53, "0 to 0.3 eV": 0.41, "0 to 1.5 eV": 0.49}, "shares_at_the_fermi_level_percent": {"La 5d": 61, "C 2p": 26, "La 4f": 8, "the rest": 6}, "states_at_the_fermi_level_per_eV_per_atom_of_its_element": {"La 5d": 0.62, "La 4f": 0.08, "C 2p": 0.21}}, "ground_state": {"method": "r²SCAN", "program": "our DFT code", "energy_above_hull_meV_per_atom": 4, "magnetic_order": "none"}, "notes_on_the_results": {"notes": ["Within 1.5 eV of the Fermi level the density of states, per eV and atom and averaged over about 0.1 eV, is highest (1.81) at the lower end of that range. Within 1.5 eV of the Fermi level it is lowest (0.070) at −1.05 eV."]}, "run_times": {"this_property": ["Our DFT code, r²SCAN single point with density of states (18 atoms, 135 k-points, 1,020-point k-mesh for the density of states): 50 s on 16 vCPUs (AMD EPYC)."]}}